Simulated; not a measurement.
{"formula": "VPd3", "space_group": "I4/mmm", "property": "orbital make-up of the electronic states", "method": {"name": "r²SCAN, with Löwdin's projections of the states", "program": "our DFT code", "known_error": "In our tests on 61 crystals, our DFT code and VASP agreed within 0.05 eV on a centre and 1 point on a share nine times in ten, but another choice of orbitals often changes a share by 10 to 60% of itself, and typically moves a centre by 0.1 eV, or by 0.3 for an early metal's d and 0.7 for a metal's p."}, "notes": ["Our DFT code projects the states on free atoms' orbitals, made orthogonal by Löwdin's method, and our own script averages over energy, so counts and shares are approximate.", "A shell's centre is the mean energy of the middle 80% of its filled states, over all its element's atoms, and its marks are the means around their 10% and 90% points. Its count includes its share of the bonds, so a formally empty shell has one too.", "Energies are from the Fermi level, and states are counted down to −12 eV, or −17 for V 3d. A shell may have gaps between its marks, so its centre is a mean and needn't be a level. Weight in a distant band can pull a mark far out, and the centre too.", "Densities of states are of both spins, and are converged to about 5%, except beside narrow peaks and in dips. Those at the Fermi level are averaged over about 0.1 eV, so beside a steep edge they take in its tail.", "The rest of the states lies in shells that aren't named, such as most elements' outer s, or in no orbital, as between the atoms. Most metals' empty p shells aren't projected on, so their neighbours' counts and shares take in part of that weight.", "The remaining notes are on the crystal's structure and ground state.", "A crystal with this formula and space group has been made, but this one began from another, predicted structure, and needn't have the same arrangement of atoms.", "r²SCAN can give a metal moments that are too large, or that the real one lacks, and can choose the wrong order."], "structure": {"cell": {"a": 3.87, "c": 15.568}, "sites": [["V", "4e", 0, 0, 0.1279], ["Pd", "4c", 0, 0.5, 0], ["Pd", "4d", 0, 0.5, 0.25], ["Pd", "4e", 0, 0, 0.3764]], "relaxed_in": "r²SCAN", "starting_structure": "a guess, made by putting other elements into another crystal's structure, and relaxing or resizing it with learned potentials"}, "values": {"filled_shells": {"V 3d": {"electrons_per_atom": 3.7, "centre_eV": -1.85, "lower_mark_eV": -4.7, "upper_mark_eV": -0.2}, "Pd 4d": {"electrons_per_atom": 9.3, "centre_eV": -3.17, "lower_mark_eV": -5.0, "upper_mark_eV": -1.1}}, "states_at_the_fermi_level_per_eV_per_atom": 0.98, "mean_states_per_eV_per_atom_in_ranges_from_the_fermi_level": {"−1.5 to 0 eV": 1.07, "−0.3 to 0 eV": 0.92, "0 to 0.3 eV": 0.86, "0 to 1.5 eV": 0.73}, "shares_at_the_fermi_level_percent": {"V 3d": 59, "Pd 4d": 32, "the rest": 9}, "states_at_the_fermi_level_per_eV_per_atom_of_its_element": {"V 3d": 2.31, "Pd 4d": 0.42}}, "ground_state": {"method": "r²SCAN", "program": "our DFT code", "energy_above_hull_meV_per_atom": 0, "magnetic_order": "antiferromagnetic"}, "notes_on_the_results": {"notes": ["Within 1.5 eV of the Fermi level the density of states, per eV and atom and averaged over about 0.1 eV, is highest (1.50) at the lower end of that range. Within 1.5 eV of the Fermi level it is lowest (0.51) at +0.95 eV."]}, "run_times": {"this_property": ["Our DFT code, r²SCAN single point with density of states (16 atoms, 7×7×7 k-mesh, 2,028-point k-mesh for the density of states, spin-polarised): 7.7 min on 16 vCPUs (Intel Xeon)."]}}